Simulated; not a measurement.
{"property": "ideal strength in uniaxial strain", "host": "NiSi", "host_structure": "MnP-type", "load": "uniaxial strain normal to (0 1 0)", "series": ["Ideal strengths of MnP-type NiSi", "The ideal strength of MnP-type crystals in uniaxial strain normal to (0 1 0)"], "definition": "The crystal is stretched along z, the normal to (0 1 0), with that plane's lattice held, as in a film on a rigid substrate. Its atoms relax, and its planes may slide. The x axis is along [1 0 0]. The ideal strength is the first peak of the true stress against the engineering strain, along a path that keeps the cell's periodicity and the symmetry that the load leaves. It is an upper bound for a crystal with no defects, and real ones usually fail far below it.", "method": "r²SCAN, PBEsol and RPBE each relaxed the crystal and followed its own path, in VASP 6.6.1 (a patched build), in a cell of 8 atoms with 1,000 k-points and Methfessel–Paxton smearing of 0.2 eV. All values are from plane waves to 600 eV and the PAW datasets Ni_sv_GW and Si. Stresses were corrected for the basis's Pulay stress. An optimiser of ours relaxed whatever the load's symmetry leaves free, until what was left should change the stress by about 1% or 0.02 GPa, though a point, even the peak, can be some 6% high where the crystal is about to give way. The highest point was then nudged, within that symmetry, and relaxed again more tightly. A fall of under 2% or 0.12 GPa isn't counted as a peak. The peak is the highest calculated point, so its strain can be off by half a step, and its stress can be about 2% low. The runs had no spin, and at the highest stress a start from parallel moments found no lower state. r²SCAN's path was tested near its highest stress, and further back if it was unstable there. The test took the phonons by finite displacements (Phonopy), at the 4 wavevectors of a supercell of 32 atoms with 108 k-points, and long waves in every direction from the elastic constants under that stress. It misses instabilities at other wavevectors, and any that has healed by that strain. Wavevectors are in the conventional cell's reciprocal vectors. A long wave's stiffness isn't given where a phonon at Γ is imaginary. There is no spin–orbit coupling, zero-point motion or temperature.", "known_errors": "Values of this sort haven't been checked against measurements. In a sample of cases, a finer k-mesh with less smearing moved most peaks by under 1%, but several metals' by up to 7%. Where a curve pauses, the mesh can also decide whether that pause counts as the first peak, and so change the value severalfold. Single points in a second code, our DFT code, on the same structures gave most peak stresses within 2%, and all over 1 GPa within 6%. A metal's first slope is less certain than its peak. ", "peak_stress_GPa": {"r2SCAN": 37.0, "PBEsol": 36.6, "RPBE": 30.8}, "strain_at_the_peak_percent": {"r2SCAN": 33.8, "PBEsol": 31.5, "RPBE": 33.8}, "how_the_path_ends": {"r2SCAN, PBEsol and RPBE": "The stress passes through a smooth peak."}, "earlier_instability": "In r²SCAN the path becomes unstable at about 14.7% strain and 27.3 GPa, which is 74% of its highest stress, by a soft phonon at Γ. Beyond that the crystal would leave this path. It may fail there, or turn into a less symmetric form that carries more, which wasn't followed.", "peak_stress_over_modulus_under_this_load_r2SCAN": 0.153, "unstrained_crystal": {"space_group": "Pnma (62)", "conventional_cell_to_which_the_indices_refer": {"r2SCAN": {"a_ang": 5.11, "b_ang": 3.347, "c_ang": 5.561}, "PBEsol": {"a_ang": 5.105, "b_ang": 3.361, "c_ang": 5.513}, "RPBE": {"a_ang": 5.215, "b_ang": 3.373, "c_ang": 5.667}}, "structure_r2SCAN": {"cell_ang": [[5.11, 0.0, 0.0], [0.0, 0.0, 3.347], [0.0, -5.561, 0.0]], "atoms_ang": ["Ni 0.040 -1.050 0.837", "Ni 2.515 -3.830 2.510", "Ni 5.069 -4.511 2.510", "Ni 2.595 -1.731 0.837", "Si 0.913 -3.246 0.837", "Si 1.642 -0.465 2.510", "Si 4.197 -2.315 2.510", "Si 3.468 -5.096 0.837"]}}, "path_r2SCAN": {"columns": ["strain_percent", "stress_GPa", "energy_meV_per_atom", "volume_change_percent", "the_Si–Si_bond_that_stretches_most_ang"], "rows": ["0.0 | 0.04 | 0.0 | 0.0 | 2.646", "1.2 | 2.91 | 1.3 | 1.2 | 2.666", "3.0 | 7.12 | 8.0 | 3.0 | 2.696", "6.0 | 13.3 | 30.9 | 6.0 | 2.75", "9.0 | 19.0 | 67.0 | 9.0 | 2.808", "12.0 | 23.8 | 114.9 | 12.0 | 2.864", "15.0 | 27.7 | 172.4 | 15.0 | 2.919", "18.0 | 30.4 | 236.7 | 18.0 | 2.984", "21.0 | 32.5 | 306.4 | 21.0 | 3.058", "24.0 | 33.9 | 379.9 | 24.0 | 3.14", "27.0 | 35.0 | 456.0 | 27.0 | 3.232", "30.0 | 35.9 | 534.6 | 30.0 | 3.341", "33.0 | 36.9 | 615.9 | 33.0 | 3.457", "33.8 | 37.0 | 636.2 | 33.8 | 3.435", "34.5 | 37.0 | 656.6 | 34.5 | 3.419", "36.0 | 36.7 | 697.5 | 36.0 | 3.353", "36.8 | 36.4 | 718.0 | 36.7 | 3.336", "37.1 | 36.3 | 728.0 | 37.1 | 3.324", "37.5 | 36.5 | 738.2 | 37.5 | 3.355"]}, "tests_of_stability_r2SCAN": {"columns": ["strain_percent", "lowest_phonon", "stiffness_of_the_softest_long_wave_GPa"], "rows": ["12.0 | 2.42 THz at Γ | 40.4", "15.0 | 0.73i THz at Γ | –", "18.0 | 2.44i THz at Γ | –", "30.0 | 4.14i THz at Γ | –"]}, "path_PBEsol_strain_percent_and_stress_GPa": "0.0 0.04; 1.2 2.93; 3.0 7.02; 6.0 13.3; 9.0 19.0; 12.0 23.6; 15.0 27.3; 18.0 30.2; 21.0 32.4; 24.0 34.2; 27.0 35.5; 30.0 36.4; 31.5 36.6; 33.0 36.6; 36.0 36.1; 39.0 34.8", "path_RPBE_strain_percent_and_stress_GPa": "0.0 -0.02; 1.2 2.36; 3.0 5.74; 6.0 10.9; 9.0 15.5; 12.0 19.6; 15.0 22.8; 18.0 25.2; 21.0 26.9; 24.0 28.3; 27.0 29.4; 30.0 30.2; 33.0 30.8; 33.8 30.8; 34.5 30.7; 35.2 30.6; 35.6 30.5; 36.0 30.5; 37.0 30.4; 39.0 29.8", "at_the_highest_stress_r2SCAN": {"space_group": "Pnma (62)", "stresses_xx_yy_zz_yz_xz_xy_GPa_tension_positive": [22.5, 12.8, 37.0, 0.0, 0.0, 0.0], "bonds_in_the_cell_with_their_lengths_unstrained_and_here_ang": ["4 Si–Si: 2.65 to 3.44", "4 Ni–Ni: 2.69 to 3.47", "8 Ni–Si: 2.30 to 2.63", "8 Ni–Si: 2.39 to 2.72", "4 Ni–Si: 2.26 to 2.51", "4 Ni–Si: 2.36 to 2.39", "4 Ni–Ni: 2.64 to 2.56"], "structure": {"cell_ang": [[5.11, 0.0, 0.0], [0.0, 0.0, 4.477], [0.0, -5.561, 0.0]], "atoms_ang": ["Ni 0.039 -1.327 1.119", "Ni 2.516 -4.108 3.358", "Ni 5.070 -4.233 3.358", "Ni 2.594 -1.453 1.119", "Si 1.104 -3.472 1.119", "Si 1.450 -0.691 3.358", "Si 4.005 -2.089 3.358", "Si 3.659 -4.870 1.119"]}}, "run_times": ["r²SCAN relaxation of the crystal, in VASP (8 atoms): 1,353 s on 32 vCPUs (AMD EPYC).", "r²SCAN relaxations along the path, in VASP, 7 runs (8 atoms): 513 to 1,946 s each on 32 vCPUs (AMD EPYC).", "r²SCAN single point at the peak, and a trial of moments, in VASP (8 atoms): 657 s on 32 vCPUs (AMD EPYC).", "r²SCAN phonons and stiffness of the unstrained crystal, in VASP (32 atoms): 7,366 s on 32 vCPUs (AMD EPYC).", "r²SCAN phonons and stiffness of the strained crystal, in VASP, 4 runs (32 atoms): 12,449 to 27,932 s each on 32 vCPUs (AMD EPYC, Intel Xeon).", "PBEsol relaxation of the crystal, in VASP (8 atoms): 310 s on 32 vCPUs (AMD EPYC).", "PBEsol relaxations along the path, in VASP, 2 runs (8 atoms): 956 to 1,260 s each on 32 vCPUs (AMD EPYC, Intel Xeon).", "RPBE relaxation of the crystal, in VASP (8 atoms): 502 s on 32 vCPUs (AMD EPYC).", "RPBE relaxations along the path, in VASP, 4 runs (8 atoms): 903 to 1,531 s each on 32 vCPUs (AMD EPYC)."]}